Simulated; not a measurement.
{"title": "Electromigration barriers: the Al vacancy in Cu2Al3", "crystal": {"formula": "Cu2Al3", "structure": "D513", "space group": "P-3m1 (164)", "r²SCAN conventional cell's edges in Å, and its angles": [4.102, 4.102, 4.992, 90.0, 90.0, 120.0]}, "method": "Plane-wave PAW DFT in our DFT code, in a periodic cell of 135 sites, at the perfect crystal's lattice at 0 K, with no spin–orbit coupling or zero-point energy. The learned potential PET-MAD proposed the starting structures, and gives none of the values. Structures and vibrations are r²SCAN's, without spin, with 0.25 eV of Gaussian smearing and k-points about 0.26 Å⁻¹ apart. Energies are single points on an interpolated mesh that is three times as fine, extrapolated from 0.15 eV of smearing to none, each with a search for lower electronic and magnetic states at 0.29 Å⁻¹. PBEsol and RPBE take those structures, scaled to their own volumes of the crystal. The smooth cutoff's middle is 450 eV in r²SCAN and 360 eV in the others. Each energy is corrected to zero pressure, by r²SCAN's stress and bulk modulus. The vibrations of form 2, form 4 and form 5 were run separately, in 32 minutes on an H100, and aren't among its listed runs.", "lab_check": "This method missed its lab check. The main method differed from the measured values of 12 energies of vacancies' formation and migration by 12% on average; 5 elements' activation energies of self-diffusion by 3% on average; 5 elements' diffusion coefficients at high temperatures by a factor of 6.9 on average (all too low); 7 tracers' activation energies in compounds by 27% on average (5 too high); and 4 tracers' diffusion coefficients in compounds by a factor of 110 on average (all too low). Those are in Al, Co, Cu, Mo, MoSi2, Ni2Si, Ni3Al, NiAl, TiAl and W, and we found no firm value for Ru, Rh or Ir. Only the compounds' tracers were outside our limits. Compounds were taken as exactly stoichiometric, though a slight excess of one element can move their energies by more than these misses.", "our_tests": "In r²SCAN, in five or six crystals of high symmetry, cells of over twice the size moved 24 single defects' formation energies by 2% on average (0.13 eV at most), and 10 vacancies' barriers by 2% (0.08 eV). One of those cells' 9 searches for an interstitial missed its lowest form, by 0.2 eV. Denser k-points moved such energies by under 1% on average, and prefactors by up to threefold. A second search, on another potential, repeated 20 of 20 defects' barriers, and VASP's single points differed on 13 by under 1% on average (0.04 eV at most). A search can still miss a lower form or route. ", "about": "As this defect travels it carries 1 Al atom the other way. A migration barrier is the highest saddle of the lowest route found on which the defect advances without end, over the lowest form that has the same atoms, which needn't lie on that route. How much it carries depends on its number too, so the activation energy adds its formation energy, with atoms taken from or given to the bulk. That is an effective energy at 300 °C, with the chemical potentials that the bulk's single defects set at the exact composition. Rates are from classical harmonic transition-state theory, with the forms in equilibrium with each other, and are poor for barriers under about 0.15 eV. All methods use r²SCAN's vibrations of all the free atoms, in which any mode under 1.0 THz counts as that, but for a saddle's unstable one. Diffusion is that of a walk on the listed hops. A hop with no prefactor of its own takes that of r²SCAN's limiting one, and a form with no vibrations of its own takes the entropy of r²SCAN's lowest. The walk's count of parallel paths can be threefold off. The temperatures stand for a working chip, an accelerated test and the hottest step in making its wiring, at zero pressure. The current's force isn't calculated here. Lengths are in Å, volumes in Å³, charges in e and moments in μB. Directions have three indices. Bader charges are rough, and are left out where the program found their basins unstable. In r²SCAN the Al vacancy rests at 0 K as Cu vacancy and Cu on Al's site, which is 0.09 eV lower, and its barrier counts from there.", "search": {"about": "The potential tried hops of near atoms of either element into an empty site, and of two in a chain where one alone fell back. The defect had to stay within about 5 Å across, with at most three further misplaced atoms or empty sites. It sought no saddle over 7 eV. r²SCAN screened the likely hops by single points, and refined the lowest routes by climbing-image elastic bands.", "on the potential": {"forms": 25, "elastic bands": 90}, "in r²SCAN": {"single points": 19, "relaxations": 6, "elastic bands": 2}}, "effective formation energy of its lowest form, eV": {"r²SCAN": 0.39, "PBEsol": 0.23, "RPBE": 0.18, "spread": "0.22 eV, or 81% of their mean size"}, "binding energy of form 1 against its parts far apart (Cu vacancy and Cu on Al's site), in eV, positive if bound": {"r²SCAN": 0.12, "PBEsol": 0.18, "RPBE": 0.14}, "supercell": [[6.1526, -10.6565, 0.0], [-6.1526, -10.6565, 0.0], [0.0, 0.0, -14.975]], "perfect crystal, in r²SCAN": {"Al": {"mean Bader charge": 1.52, "mean Bader volume": 8.97}, "Cu": {"mean Bader charge": -2.29, "mean Bader volume": 22.9}}, "forms, with energies over each method's lowest": [{"form": 1, "energy, eV": {"r²SCAN": 0.0, "PBEsol": 0.0, "RPBE": 0.0}, "in r²SCAN": {"parts": [{"part": "Cu vacancy", "neighbours": {"Al": "2 at 2.18, 1 at 2.19, 1 at 2.36, 1 at 2.42, 2 at 2.54", "Cu": "1 at 2.59, 2 at 2.84, 1 at 2.88"}, "neighbours in the perfect cell": {"Al": "1 at 2.45, 3 at 2.50, 4 at 2.55", "Cu": "3 at 2.85"}, "neighbours' mean Bader charges": {"Al": 1.26, "Cu": -2.01}}, {"part": "Cu on Al's site", "site's multiplicity and symmetry": "2, 3m.", "neighbours": {"Cu": "1 at 2.52, 1 at 2.53, 2 at 2.58", "Al": "1 at 2.57, 4 at 2.65, 1 at 2.81"}, "Bader charge": -0.65, "Bader volume": 17.0}], "the parts' distances from each other, from an antisite's lattice site": [2.55], "structure": {"elements, in order": "Al80Cu54", "positions": [[0.182, -14.0215, -9.6918], [1.9032, -12.9393, -6.9986], [0.0038, -14.2169, -4.9941], [0.0106, -11.8467, -3.2456], [2.0557, -13.0274, -1.7633], [0.0091, -14.2056, 0.006], [0.0053, -11.8437, -13.2204], [2.0264, -13.0105, -11.611], [-2.0184, -10.6753, -9.8918], [-2.0318, -8.2775, -8.2412], [-0.0012, -9.5893, -6.8009], [-2.0512, -10.6563, -4.9966], [-2.0452, -8.2902, -3.2495], [0.0011, -9.4742, -1.7592], [-2.046, -10.6593, 0.0015], [-2.0429, -8.2877, -13.2213], [-0.0003, -9.4945, -11.7358], [-4.1026, -7.1027, -9.9788], [2.0857, -15.3749, -8.2316], [-2.0481, -5.9237, -6.7416], [-4.0988, -7.0963, -5.003], [2.0527, -15.3851, -3.2594], [-2.0527, -5.9203, -1.751], [-4.1002, -7.0991, 0.0095], [2.046, -15.3763, -13.2129], [-2.0689, -5.9169, -11.728], [1.9797, -10.9076, -9.6919], [2.0363, -8.285, -8.2314], [4.0993, -9.4844, -6.7448], [2.0598, -10.6557, -4.9941], [2.0515, -8.2912, -3.2442], [4.1043, -9.475, -1.7444], [2.0527, -10.6659, 0.006], [2.0487, -8.298, -13.201], [4.0966, -9.4813, -11.7232], [0.0062, -7.0931, -10.0105], [0.0071, -4.7402, -8.2413], [2.0594, -5.9252, -6.7375], [0.0042, -7.1096, -5.0157], [-0.0008, -4.7357, -3.2504], [2.0512, -5.9205, -1.7368], [0.0021, -7.0995, 0.0036], [-0.0033, -4.7343, -13.2147], [2.0565, -5.9236, -11.7028], [-2.1633, -3.4872, -9.9306], [4.1037, -11.8796, -8.2317], [0.0043, -2.3687, -6.7417], [-2.0471, -3.5543, -5.0184], [4.0959, -11.846, -3.2594], [-0.0009, -2.3665, -1.751], [-2.0599, -3.5469, 0.0087], [4.0851, -11.8446, -13.2129], [-0.012, -2.3542, -11.728], [4.1048, -7.1061, -9.9826], [-2.061, -15.3817, -8.2314], [0.0091, -16.5687, -6.7448], [4.0977, -7.102, -4.9995], [-2.0481, -15.3919, -3.2443], [0.0035, -16.5779, -1.7444], [4.1011, -7.104, 0.0138], [-2.0436, -15.3862, -13.2011], [0.0051, -16.568, -11.7232], [2.0442, -3.5632, -10.0106], [-4.1016, -11.8625, -8.2412], [-1.9502, -12.9651, -6.801], [2.0575, -3.5531, -5.0157], [-4.0974, -11.8446, -3.2495], [-2.0487, -13.0247, -1.7593], [2.0478, -3.5564, 0.0035], [-4.0983, -11.8479, -13.2213], [-2.0319, -13.0135, -11.7359], [-0.0019, 0.0, -9.9789], [-0.0125, -18.9376, -8.2477], [-4.098, -9.4746, -6.7475], [-0.0056, -0.0065, -5.003], [0.0, -18.9449, -3.2393], [-4.1006, -9.4731, -1.7505], [-0.0037, -0.0039, 0.0095], [-0.0015, -18.9441, -13.2129], [-4.0893, -9.4797, -11.7254], [0.0105, -11.8466, -5.7268], [-0.0419, -11.8163, -8.2454], [0.0031, -11.8424, -0.8035], [2.056, -13.0276, -4.2773], [-0.0261, -11.8256, -10.7791], [2.0495, -13.0239, -14.1437], [-2.0419, -8.295, -5.7928], [0.0187, -9.4328, -9.2422], [-2.0499, -8.2895, -0.7927], [0.0031, -9.4725, -4.2244], [-2.0506, -8.2989, -10.7714], [0.0019, -9.4677, -14.1918], [2.0551, -15.365, -5.7971], [-2.0459, -5.8964, -9.2015], [2.0529, -15.392, -0.8004], [-2.0455, -5.9232, -4.2], [2.0236, -15.3907, -10.757], [-2.0521, -5.9179, -14.1807], [2.0431, -8.3022, -5.7911], [4.0546, -9.5044, -9.2041], [2.0506, -8.2933, -0.7819], [4.1073, -9.4673, -4.195], [2.0524, -8.3548, -10.736], [4.1032, -9.4706, -14.1778], [0.0044, -4.7387, -5.7958], [2.0572, -5.9239, -9.1853], [-0.0065, -4.7325, -0.7903], [2.0496, -5.9196, -4.1863], [-0.0435, -4.7112, -10.7643], [2.0547, -5.9225, -14.1577], [4.0798, -11.8581, -5.7971], [-0.0182, -2.3843, -9.2017], [4.1021, -11.8427, -0.8004], [0.0051, -2.3712, -4.2], [4.0862, -11.8181, -10.7569], [-0.0027, -2.3683, -14.1807], [-2.0428, -15.379, -5.7912], [0.0041, -16.5201, -9.2041], [-2.0466, -15.3901, -0.782], [-0.0017, -16.5842, -4.195], [-1.9926, -15.361, -10.736], [-0.0008, -16.579, -14.1778], [-4.0915, -11.8451, -5.7928], [-2.0759, -13.0606, -9.2424], [-4.1002, -11.8409, -0.7927], [-2.0493, -13.0273, -4.2245], [-4.0925, -11.8356, -10.7714], [-2.054, -13.0286, -14.1919], [-0.0002, -18.9448, -5.789], [-4.0976, -9.4748, -9.1899], [0.0035, -18.947, -0.7805], [-4.1041, -9.4711, -4.2031], [0.0072, -18.9491, -10.7779], [-4.1022, -9.4722, -14.1844]]}}}, {"form": 2, "energy, eV": {"r²SCAN": 0.06, "PBEsol": 0.08, "RPBE": 0.08}, "in r²SCAN": {"parts": ["Cu vacancy", {"part": "Cu on Al's site", "site's multiplicity and symmetry": "2, 3m."}], "the parts' distances from each other, from an antisite's lattice site": [2.45], "its vibrations' entropy over form 1's, with thermal expansion, in k": 0.0, "its share of these defects at 300 °C": 0.08}}, {"form": 3, "energy, eV": {"r²SCAN": 0.09, "PBEsol": 0.3, "RPBE": 0.14}, "in r²SCAN": {"parts": [{"part": "Al vacancy", "site's multiplicity and symmetry": "1, -3m."}]}}, {"form": 4, "energy, eV": {"r²SCAN": 0.13, "PBEsol": 0.19, "RPBE": 0.15}, "in r²SCAN": {"parts": ["Cu vacancy", {"part": "Cu on Al's site", "site's multiplicity and symmetry": "1, -3m."}], "the parts' distances from each other, from an antisite's lattice site": [4.8], "its vibrations' entropy over form 1's, with thermal expansion, in k": -0.2, "its share of these defects at 300 °C": 0.04}}, {"form": 5, "energy, eV": {"r²SCAN": 0.16, "PBEsol": 0.22, "RPBE": 0.18}, "in r²SCAN": {"parts": ["Cu vacancy", {"part": "Cu on Al's site", "site's multiplicity and symmetry": "1, -3m."}], "the parts' distances from each other, from an antisite's lattice site": [4.82], "its vibrations' entropy over form 1's, with thermal expansion, in k": -0.3, "its share of these defects at 300 °C": 0.03}}, {"form": 6, "energy, eV": {"r²SCAN": 0.36, "PBEsol": 0.5, "RPBE": 0.41}, "in r²SCAN": {"parts": [{"part": "Al vacancy", "site's multiplicity and symmetry": "2, 3m."}]}}], "hops, with energies likewise": [{"hop": 1, "from form": 6, "to form": 6, "moves": ["Al goes 2.44 Å along about ⟨1-11⟩, from Al's site to Al's site"], "saddle, eV": {"r²SCAN": 0.91, "PBEsol": 0.93, "RPBE": 0.83}, "r²SCAN Vineyard prefactor from form 1, THz": 1.6}, {"hop": 2, "from form": 6, "to form": 3, "moves": ["Al goes 2.81 Å along about ⟨121⟩, from Al's site to Al's site"], "saddle, eV": {"r²SCAN": 0.9, "PBEsol": 0.95, "RPBE": 0.76}, "r²SCAN Vineyard prefactor from form 1, THz": 1.4}], "directions": {"in the basal plane": {"the hops in one period of r²SCAN's route, each in some orientation and sense": [2, 2], "limiting hop": {"r²SCAN": 2, "PBEsol": 1, "RPBE": 2}, "migration barrier, eV": {"r²SCAN": 0.9, "PBEsol": 0.93, "RPBE": 0.76, "spread": "0.18 eV, or 20% of their mean size"}, "form 1 isn't on this route, whose barrier from its own lowest form is, in eV": {"r²SCAN": 0.8, "PBEsol": 0.65, "RPBE": 0.62}, "each method's limiting saddle over the plain Al vacancy, eV": {"r²SCAN": 0.8, "PBEsol": 0.63, "RPBE": 0.62}, "activation energy, with its formation, eV": {"r²SCAN": 1.29, "PBEsol": 1.17, "RPBE": 0.93, "spread": "0.35 eV, or 31% of their mean size"}, "r²SCAN migration volume": 5.8, "rates": {"r²SCAN unstable mode, i THz": 2.3, "r²SCAN Vineyard prefactor from form 1, in the fixed cell, THz": 1.4, "prefactor with thermal expansion, as used, THz": 12.0, "prefactor in a method with another limiting hop or lowest form, from r²SCAN's vibrations of those, with thermal expansion, as used, THz": {"PBEsol": 28.0}, "log10 of the passages over one such saddle each way, per second, over the number of defects in the lowest form": {"100 °C": {"r²SCAN": 1.0, "PBEsol": 0.8, "RPBE": 2.9, "spread": 2.1}, "300 °C": {"r²SCAN": 5.2, "PBEsol": 5.2, "RPBE": 6.4, "spread": 1.2}, "400 °C": {"r²SCAN": 6.4, "PBEsol": 6.5, "RPBE": 7.4, "spread": 1.0}}}, "log10 of the defect's own diffusion coefficient at 300 °C, in cm²/s": {"r²SCAN": -10.2, "PBEsol": -10.4, "RPBE": -9.1}, "limiting saddle, in r²SCAN": {"moving atoms": [{"element": "Al", "off the straight line": 0.71, "neighbours": {"Cu": "2 at 2.35, 1 at 2.63, 1 at 2.93", "Al": "2 at 2.73, 2 at 2.89"}, "Bader charge": 1.33, "Bader volume": 11.2}], "structure": {"elements, in order": "Al80Cu54", "positions": [[0.0001, -13.3827, -8.4529], [2.1086, -12.9834, -6.7708], [-0.0001, -14.2299, -5.0258], [-0.0001, -11.8326, -3.2848], [2.0402, -13.027, -1.7538], [0.0, -14.2083, -0.0027], [0.0, -11.8559, -13.1769], [2.0065, -13.024, -11.718], [-2.0324, -10.6694, -9.9167], [-2.0205, -8.3104, -8.2377], [0.0001, -9.6273, -6.8067], [-2.0066, -10.6865, -5.0507], [-2.0404, -8.2853, -3.2464], [0.0, -9.4772, -1.7465], [-2.0462, -10.6561, 0.0016], [-2.0467, -8.2907, -13.2153], [0.0, -9.517, -11.7033], [-4.143, -7.0545, -9.9794], [2.0974, -15.3669, -8.2426], [-2.0438, -5.9396, -6.7532], [-4.0908, -7.1066, -4.9926], [2.0484, -15.3973, -3.2417], [-2.0522, -5.9176, -1.7554], [-4.1055, -7.1067, 0.007], [2.0398, -15.381, -13.2033], [-2.072, -5.922, -11.732], [2.0322, -10.6694, -9.9166], [2.0205, -8.3105, -8.2376], [4.1204, -9.4385, -6.7534], [2.0067, -10.6866, -5.0507], [2.0404, -8.2853, -3.2464], [4.0971, -9.4734, -1.7513], [2.0461, -10.656, 0.0016], [2.0466, -8.2907, -13.2153], [4.0928, -9.484, -11.7271], [-0.0001, -7.1075, -10.0321], [0.0, -4.7397, -8.2578], [2.0438, -5.9396, -6.7532], [0.0, -7.1151, -5.0324], [0.0, -4.7294, -3.257], [2.0522, -5.9176, -1.7553], [0.0, -7.1067, 0.001], [0.0, -4.7427, -13.239], [2.072, -5.922, -11.732], [-2.0255, -3.5774, -10.0311], [4.1287, -11.8038, -8.247], [0.0001, -2.3694, -6.7486], [-2.0394, -3.537, -4.999], [4.085, -11.8434, -3.2476], [-0.0001, -2.3571, -1.7547], [-2.0543, -3.5504, -0.0026], [4.0862, -11.8525, -13.2218], [0.0, -2.3652, -11.7388], [4.1429, -7.0547, -9.9794], [-2.0975, -15.3669, -8.2426], [-0.0001, -16.5054, -6.7581], [4.0909, -7.1066, -4.9926], [-2.0484, -15.3973, -3.2418], [0.0, -16.5804, -1.7468], [4.1056, -7.1065, 0.0071], [-2.0396, -15.3811, -13.2033], [0.0001, -16.5438, -11.6982], [2.0256, -3.5775, -10.0311], [-4.1284, -11.8038, -8.247], [-2.1085, -12.9834, -6.7709], [2.0393, -3.5371, -4.999], [-4.0853, -11.8433, -3.2476], [-2.0404, -13.027, -1.7539], [2.0543, -3.5504, -0.0026], [-4.0863, -11.8526, -13.2218], [-2.0067, -13.0241, -11.718], [0.0, 0.007, -9.9904], [0.0, -18.839, -8.2591], [-4.1203, -9.4384, -6.7534], [0.0001, 0.0337, -4.9846], [-0.0001, -18.9516, -3.2517], [-4.097, -9.4734, -1.7512], [-0.0001, -0.0015, 0.0097], [0.0, -18.933, -13.2171], [-4.0929, -9.4842, -11.7271], [0.0001, -11.942, -5.8966], [2.177, -13.0305, -9.2726], [-0.0001, -11.84, -0.7976], [2.0442, -13.0416, -4.2081], [-0.0001, -11.8894, -10.6199], [2.0483, -13.0219, -14.1846], [-2.0398, -8.3105, -5.7843], [0.0, -9.4449, -9.2425], [-2.0512, -8.2841, -0.7901], [0.0, -9.4508, -4.2022], [-2.0728, -8.2868, -10.7681], [-0.0001, -9.479, -14.1589], [2.0898, -15.3938, -5.7742], [-2.039, -5.9439, -9.1991], [2.0508, -15.3963, -0.7863], [-2.0477, -5.9131, -4.2116], [2.0293, -15.3616, -10.7456], [-2.0571, -5.9186, -14.1877], [2.04, -8.3105, -5.7842], [4.1122, -9.4268, -9.1998], [2.0513, -8.2842, -0.79], [4.0752, -9.4813, -4.2114], [2.0726, -8.2867, -10.7681], [4.101, -9.4745, -14.1792], [-0.0001, -4.7413, -5.8034], [2.0388, -5.944, -9.199], [0.0, -4.7317, -0.8023], [2.0478, -5.9132, -4.2115], [0.0, -4.7534, -10.8071], [2.0571, -5.9186, -14.1876], [4.1271, -11.8091, -5.7818], [0.0002, -2.362, -9.197], [4.0965, -11.8412, -0.7959], [-0.0002, -2.3458, -4.2018], [4.1077, -11.8413, -10.7801], [0.0, -2.3709, -14.1895], [-2.09, -15.3937, -5.7742], [-0.0002, -16.3654, -9.2019], [-2.0508, -15.3962, -0.7863], [0.0001, -16.5885, -4.2057], [-2.029, -15.3617, -10.7456], [0.0001, -16.5781, -14.175], [-4.1268, -11.8091, -5.7818], [-2.1768, -13.0305, -9.2726], [-4.0967, -11.8412, -0.7958], [-2.0444, -13.0416, -4.2081], [-4.1079, -11.8416, -10.7801], [-2.0483, -13.022, -14.1847], [0.0001, -18.9, -5.7978], [-4.1122, -9.4267, -9.1997], [0.0, -18.9494, -0.7962], [-4.0753, -9.4812, -4.2113], [0.0001, -18.9643, -10.7898], [-4.1011, -9.4746, -14.1792]]}}}, "along c": {"the hops in one period of r²SCAN's route, each in some orientation and sense": [1, 2, 2], "limiting hop": {"r²SCAN": 1, "PBEsol": 2, "RPBE": 1}, "migration barrier, eV": {"r²SCAN": 0.91, "PBEsol": 0.95, "RPBE": 0.83, "spread": "0.12 eV, or 13% of their mean size"}, "form 1 isn't on this route, whose barrier from its own lowest form is, in eV": {"r²SCAN": 0.82, "PBEsol": 0.65, "RPBE": 0.69}, "activation energy, with its formation, eV": {"r²SCAN": 1.3, "PBEsol": 1.18, "RPBE": 1.01, "spread": "0.30 eV, or 25% of their mean size"}, "r²SCAN migration volume": 7.5, "rates": {"r²SCAN unstable mode, i THz": 3.2, "r²SCAN Vineyard prefactor from form 1, in the fixed cell, THz": 1.6, "prefactor with thermal expansion, as used, THz": 28.0, "prefactor in a method with another limiting hop or lowest form, from r²SCAN's vibrations of those, with thermal expansion, as used, THz": {"PBEsol": 12.0}, "log10 of the passages over one such saddle each way, per second, over the number of defects in the lowest form": {"100 °C": {"r²SCAN": 1.1, "PBEsol": 0.2, "RPBE": 2.2, "spread": 2.0}, "300 °C": {"r²SCAN": 5.4, "PBEsol": 4.7, "RPBE": 6.1, "spread": 1.4}, "400 °C": {"r²SCAN": 6.6, "PBEsol": 6.0, "RPBE": 7.2, "spread": 1.2}}}, "log10 of the defect's own diffusion coefficient at 300 °C, in cm²/s": {"r²SCAN": -10.2, "PBEsol": -10.6, "RPBE": -9.1}, "limiting saddle, in r²SCAN": {"moving atoms": [{"element": "Al", "off the straight line": 0.35, "neighbours": {"Cu": "2 at 2.31", "Al": "2 at 2.94, 2 at 2.97"}, "Bader charge": 1.44, "Bader volume": 12.1}], "structure": {"elements, in order": "Al80Cu54", "positions": [[0.011, -14.1929, -9.9372], [0.8517, -12.7336, -7.4875], [0.0082, -14.1913, -5.0378], [0.027, -11.8472, -3.1923], [2.0619, -13.0281, -1.7725], [-0.0025, -14.2131, 0.0], [-0.0085, -11.8327, -13.2025], [2.0316, -13.0046, -11.7826], [-2.0224, -10.6721, -9.8978], [-2.0312, -8.2972, -8.2276], [-0.0151, -9.5975, -6.7907], [-2.0926, -10.6245, -4.9643], [-2.0452, -8.278, -3.2433], [-0.0005, -9.4639, -1.7479], [-2.0519, -10.6517, 0.0075], [-2.0429, -8.2856, -13.2159], [0.0024, -9.4967, -11.7181], [-4.0971, -7.0979, -9.9561], [2.0649, -15.3099, -8.2179], [-2.0763, -5.8979, -6.7456], [-4.1069, -7.0922, -4.9812], [2.0553, -15.3662, -3.2683], [-2.0525, -5.9142, -1.7575], [-4.0996, -7.0986, 0.0067], [2.0575, -15.3931, -13.2317], [-2.0443, -5.9213, -11.7321], [2.0192, -10.6738, -9.8874], [2.0288, -8.3048, -8.2311], [4.0986, -9.4998, -6.7439], [2.0518, -10.6926, -5.0877], [2.0478, -8.2989, -3.2562], [4.1011, -9.4741, -1.7507], [2.0561, -10.6475, 0.0], [2.0498, -8.2898, -13.2243], [4.0942, -9.4804, -11.7188], [0.007, -7.0911, -10.0082], [0.0085, -4.7393, -8.244], [2.0529, -5.93, -6.7452], [-0.0005, -7.1131, -5.0299], [-0.0124, -4.7238, -3.2638], [2.0483, -5.9186, -1.7633], [0.0049, -7.1009, -0.0043], [0.009, -4.7324, -13.2406], [2.0682, -5.9246, -11.7366], [-2.0023, -3.5723, -10.0107], [4.001, -11.9161, -8.1843], [-0.0174, -2.3555, -6.7474], [-2.0786, -3.5353, -5.0772], [4.0795, -11.8506, -3.2569], [-0.0014, -2.3598, -1.7591], [-2.046, -3.5507, -0.0076], [4.1094, -11.8368, -13.2271], [0.0063, -2.3581, -11.7317], [4.1041, -7.1125, -9.9726], [-2.0454, -15.3801, -8.2282], [0.0082, -16.5658, -6.7468], [4.0934, -7.1064, -5.0024], [-2.0509, -15.381, -3.2517], [0.0039, -16.5651, -1.7523], [4.1035, -7.1013, 0.0], [-2.0426, -15.3835, -13.2226], [0.0102, -16.571, -11.7233], [2.064, -3.5506, -9.9938], [-4.0695, -11.8514, -8.2294], [-1.9861, -12.9711, -6.7571], [2.0542, -3.5449, -5.019], [-4.1058, -11.8354, -3.2429], [-2.0544, -13.019, -1.7433], [2.0548, -3.5474, -0.0067], [-4.0955, -11.8391, -13.2175], [-2.03, -13.0075, -11.7067], [-0.0073, -0.0048, -9.945], [-0.0094, -18.948, -8.2298], [-4.1086, -9.4667, -6.731], [0.008, 0.0127, -4.9668], [-0.0124, -18.9321, -3.2384], [-4.1029, -9.4628, -1.7344], [0.0006, 0.006, 0.0043], [0.0028, -18.9464, -13.2117], [-4.0847, -9.477, -11.7112], [-0.0789, -11.7818, -5.6013], [2.1413, -13.0636, -9.3737], [0.0031, -11.8383, -0.7675], [2.0523, -13.0217, -4.266], [0.0019, -11.8379, -10.709], [2.0513, -13.0208, -14.2075], [-2.0561, -8.2723, -5.7842], [-0.0032, -9.4304, -9.2338], [-2.0488, -8.2813, -0.785], [0.0033, -9.4692, -4.2086], [-2.0482, -8.2887, -10.7665], [0.0017, -9.4689, -14.1758], [2.0308, -15.3917, -5.7752], [-2.0468, -5.927, -9.1914], [2.0533, -15.3895, -0.8044], [-2.0429, -5.916, -4.2062], [2.0621, -15.3881, -10.7772], [-2.0443, -5.9184, -14.1876], [2.0402, -8.307, -5.7862], [4.091, -9.491, -9.1888], [2.0541, -8.2811, -0.7977], [4.0935, -9.4712, -4.2025], [2.0561, -8.2949, -10.7725], [4.1064, -9.466, -14.1773], [-0.0023, -4.7359, -5.7935], [2.0603, -5.9238, -9.1931], [0.004, -4.7315, -0.8064], [2.0457, -5.9149, -4.2083], [0.0271, -4.7379, -10.7978], [2.0596, -5.9176, -14.1924], [4.1398, -11.8223, -5.7412], [0.0166, -2.3646, -9.1908], [4.104, -11.8375, -0.7992], [-0.0016, -2.366, -4.2085], [4.1029, -11.8361, -10.7665], [0.0052, -2.3629, -14.19], [-2.0543, -15.3908, -5.7818], [0.0035, -16.5788, -9.1932], [-2.055, -15.393, -0.7974], [-0.0088, -16.5673, -4.2064], [-2.0381, -15.3956, -10.7685], [0.0019, -16.5806, -14.1775], [-4.1096, -11.8404, -5.7836], [-2.0399, -13.0416, -9.1998], [-4.1033, -11.834, -0.7874], [-2.0525, -13.0126, -4.1978], [-4.1019, -11.8316, -10.7688], [-2.0491, -13.0209, -14.1706], [-0.0077, -18.9385, -5.7819], [-4.1002, -9.4743, -9.1815], [-0.0021, -18.936, -0.7826], [-4.1167, -9.4498, -4.1772], [0.0072, -18.9468, -10.7667], [-4.0995, -9.4667, -14.1686]]}}}}, "for reference, copper's vacancy, calculated alike": {"migration barrier, eV": {"r²SCAN": 0.81, "PBEsol": 0.82, "RPBE": 0.69}, "activation energy, with its formation, eV": {"r²SCAN": 1.96, "PBEsol": 2.07, "RPBE": 1.68}}, "run_times": ["r²SCAN relaxation of the crystal, and its stresses in each functional, in our DFT code (5 atoms): 95 s on 16 vCPUs (AMD EPYC).", "r²SCAN relaxation in our DFT code (135 atoms): 7 s on one H200.", "r²SCAN single point, with a search for lower electronic states, in our DFT code (135 atoms): 26 s on one H200.", "PBEsol single point, with a search for lower electronic states, in our DFT code (135 atoms): 17 s on one H200.", "RPBE single point, with a search for lower electronic states, in our DFT code (135 atoms): 14 s on one H200.", "r²SCAN vibrations in our DFT code, 2 runs (135 atoms): 13 to 18 s each on one H200.", "search for forms and paths on a learned potential (134 atoms): 932 s on 16 vCPUs (AMD EPYC).", "r²SCAN single points on proposed structures in our DFT code, 4 runs (134 atoms): 45 to 819 s each on 16 vCPUs (AMD EPYC, Intel Xeon).", "r²SCAN relaxation in our DFT code, 6 runs (134 atoms): 9 to 12 s each on one H100.", "r²SCAN climbing-image elastic band in our DFT code, 2 runs (134 atoms): 26 to 27 s each on one H100.", "r²SCAN single point, with a search for lower electronic states, in our DFT code, 8 runs (134 atoms): 25 to 30 s each on one H100.", "PBEsol single point, with a search for lower electronic states, in our DFT code, 8 runs (134 atoms): 15 to 19 s each on one H100.", "RPBE single point, with a search for lower electronic states, in our DFT code, 8 runs (134 atoms): 17 to 41 s each on one H100.", "r²SCAN vibrations, for some of the atoms, in our DFT code, 17 runs (134 atoms): 99 to 152 s each on one H100."]}